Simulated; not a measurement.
{"title": "Ordered monolayers of R–SH (R = ethyl) on bare Rh(111)", "method": "Plane-wave PAW DFT in VASP 6.6.1, at 0 K with no vibrations. rev-vdW-DF2 relaxed the structures, and r²SCAN+rVV10, optB88-vdW and BEEF-vdW are single points on those. The three vdW-DFs use VASP's recommended PAW datasets at 500 eV, and r²SCAN+rVV10 harder ones at 600 eV. The single points have real-space projectors, a dipole correction and on a metal a finer mesh of k-points than the relaxations. Smearing is Gaussian, of 0.15 eV on a metal and otherwise 0.03, and energies are extrapolated to none. At each density, rigid molecules with extended chains were packed from random starts, the learned potential PET-MAD-S with D3 relaxed and varied the best of those, and DFT relaxed the lowest few. The free molecule is the lowest of up to four conformers, with its chain extended.", "known_errors": "This kind of calculation missed our marks against measured monolayers, each of which was compared at its measured density, or else at the one with the lowest energy per molecule. For 33 layers the change of work function was off by 0.5 to 0.6 eV (69 to 87%, by the functional), mostly too negative, which is about as poor as guessing one value. Only 8 of those were measured from a clean face, and there rev-vdW-DF2 was off by 0.4 eV (56%). The tilts of 22 were off by 23° (109%), mostly too large. The thicknesses of 13 were off by 18%, and the densities of 18 by 19%, both mostly too small. The energies are unchecked. A second, harder search of 55 random layers found a packing over 0.1 eV lower for 3 of them, by up to 0.3 eV (16%). It moved their changes of work function, which depend strongly on the packing, by about 0.14 eV (12%) on average, and by up to 1.6 eV. Finer k-points moved 16 layers' energies by at most 0.02 eV (0.3% on average). The layer is a perfect crystal with at most three molecules in its cell, on a flat face. So small a cell can space the heads unevenly, which overstates a layer's crowding. A real layer has disordered chains, domains and pinholes, and may rebuild the face, as thiolates do on Cu, Ag and Au by binding adatoms. The search started from the stated form of the head, with acidic protons free to move, so another form may be lower. No barrier to forming the layer, or to its falling apart, was calculated. The energies leave out the entropy that a gas loses on binding, and any solvent, so they don't by themselves say which density forms. ", "face": {"name": "bare Rh(111)", "made": "The slab was cut from the bulk crystal, with 4 atomic layers. The lowest 2 are held at the bulk's places. It keeps the lattice constants of r²SCAN+rVV10, and was relaxed again in each layer's own cell.", "caveat": "In r²SCAN+rVV10 this slab is slightly lower with weak magnetic moments, which are probably an artefact of the functional."}, "molecule": {"formula": "C₂H₆S", "smiles": "SCC", "R": "ethyl"}, "equation": "R–SH → RS* + ½ H₂", "notation": "* marks what is on the face, and a negative energy is downhill from the clean face and the gas. A tilt is from the face's normal, and the thickness runs from the clean face's highest atom to each molecule's highest, both other than H, and is averaged over the cell's molecules. The change of work function is that of the vacuum level over the face, against that under the slab.", "layers": [{"molecules_per_nm²": 5.36, "area_per_molecule_Å²": 18.6, "molecules_in_the_cell": 1, "k_points": "10×10", "energy_of_the_equation_per_molecule_eV": {"rev-vdW-DF2": -1.94, "r²SCAN+rVV10": -2.1, "optB88-vdW": -1.94, "BEEF-vdW": -1.52}, "energy_per_area_in_rev-vdW-DF2_eV_per_nm²": -10.4, "change_of_work_function_eV": {"rev-vdW-DF2": -1.87, "r²SCAN+rVV10": -1.82, "optB88-vdW": -1.82, "BEEF-vdW": -1.65}, "work_function_of_the_clean_slab_eV": {"rev-vdW-DF2": 5.46, "r²SCAN+rVV10": 5.25, "optB88-vdW": 5.46, "BEEF-vdW": 5.36}, "thickness_Å": 4.6, "each_molecule's_bonds_to_the_face_Å": ["S–Rh 2.29, S–Rh 2.29, S–Rh 2.86"], "packings_relaxed_with_the_potential": 49, "DFT's_other_packings_above_it_eV_per_molecule": [0.02, 0.02]}, {"molecules_per_nm²": 4.6, "area_per_molecule_Å²": 21.7, "molecules_in_the_cell": 2, "k_points": "5×9", "energy_of_the_equation_per_molecule_eV": {"rev-vdW-DF2": -2.02, "r²SCAN+rVV10": -2.19, "optB88-vdW": -2.02, "BEEF-vdW": -1.56}, "energy_per_area_in_rev-vdW-DF2_eV_per_nm²": -9.3, "change_of_work_function_eV": {"rev-vdW-DF2": -1.76, "r²SCAN+rVV10": -1.7, "optB88-vdW": -1.72, "BEEF-vdW": -1.54}, "work_function_of_the_clean_slab_eV": {"rev-vdW-DF2": 5.46, "r²SCAN+rVV10": 5.25, "optB88-vdW": 5.47, "BEEF-vdW": 5.36}, "thickness_Å": 4.1, "each_molecule's_bonds_to_the_face_Å": ["S–Rh 2.30, S–Rh 2.30", "S–Rh 2.28, S–Rh 2.29, S–Rh 2.71"], "packings_relaxed_with_the_potential": 59, "DFT's_other_packings_above_it_eV_per_molecule": [0.02, 0.16]}, {"molecules_per_nm²": 4.02, "area_per_molecule_Å²": 24.9, "molecules_in_the_cell": 1, "k_points": "9×9", "energy_of_the_equation_per_molecule_eV": {"rev-vdW-DF2": -2.05, "r²SCAN+rVV10": -2.23, "optB88-vdW": -2.05, "BEEF-vdW": -1.59}, "energy_per_area_in_rev-vdW-DF2_eV_per_nm²": -8.2, "change_of_work_function_eV": {"rev-vdW-DF2": -1.61, "r²SCAN+rVV10": -1.57, "optB88-vdW": -1.58, "BEEF-vdW": -1.41}, "work_function_of_the_clean_slab_eV": {"rev-vdW-DF2": 5.46, "r²SCAN+rVV10": 5.24, "optB88-vdW": 5.46, "BEEF-vdW": 5.35}, "thickness_Å": 3.7, "each_molecule's_bonds_to_the_face_Å": ["S–Rh 2.29, S–Rh 2.29, S–Rh 2.91"], "packings_relaxed_with_the_potential": 53, "DFT's_other_packings_above_it_eV_per_molecule": [0.03, 0.04]}], "between_the_densities": {"molecules_per_nm²_with_the_lowest_energy_per_molecule": {"rev-vdW-DF2": 4.02, "r²SCAN+rVV10": 4.02, "optB88-vdW": 4.02, "BEEF-vdW": 4.02}, "one_density_is_within_0.05_eV_of_the_lowest_in_every_method": true, "energy_of_each_added_molecule_eV": {"from 4.02 to 4.60 per nm²": {"rev-vdW-DF2": -1.8, "r²SCAN+rVV10": -1.9, "optB88-vdW": -1.8, "BEEF-vdW": -1.4}, "from 4.60 to 5.36 per nm²": {"rev-vdW-DF2": -1.4, "r²SCAN+rVV10": -1.5, "optB88-vdW": -1.5, "BEEF-vdW": -1.2}}, "note": "An added molecule's energy is a small difference between two layers, which magnifies their errors several times."}, "structure_of_one_layer": {"molecules_per_nm²": 4.6, "cell_Å": [[-6.696, -6.959, 0.0], [4.018, -2.32, 0.0], [0.0, 0.0, 30.0]], "atoms_Å": ["Rh 2.68 -3.09 1.00 held", "Rh 0.00 -1.55 3.19 held", "Rh 1.34 -2.32 5.35", "Rh 2.68 -3.10 7.62", "Rh 0.00 -3.09 1.00 held", "Rh 1.34 -3.87 3.19 held", "Rh -1.34 -2.31 5.38", "Rh -0.00 -3.09 7.50", "Rh -2.68 -7.73 1.00 held", "Rh -5.36 -6.19 3.19 held", "Rh -4.02 -6.96 5.36", "Rh -2.65 -7.73 7.49", "Rh 1.34 -0.77 1.00 held", "Rh 2.68 -1.55 3.19 held", "Rh 0.01 -0.01 5.37", "Rh 1.35 -0.77 7.62", "Rh -1.34 -5.41 1.00 held", "Rh 0.00 -6.19 3.19 held", "Rh -2.67 -4.63 5.34", "Rh -1.36 -5.42 7.61", "Rh -4.02 -5.41 1.00 held", "Rh -2.68 -6.19 3.19 held", "Rh -1.34 -6.95 5.36", "Rh -4.05 -5.42 7.53", "Rh -2.68 -3.09 1.00 held", "Rh -1.34 -3.87 3.19 held", "Rh 0.00 -4.64 5.37", "Rh -2.68 -3.09 7.61", "S -4.73 -8.91 9.49", "C -3.39 -8.10 10.48", "C -2.97 -9.01 11.62", "H -2.53 -7.86 9.81", "H -3.82 -7.14 10.82", "H -2.21 -8.50 12.24", "H -2.54 -9.95 11.24", "H -3.83 -9.26 12.27", "S -9.07 -11.41 9.42", "C -7.87 -10.73 10.67", "C -7.51 -11.81 11.68", "H -6.98 -10.36 10.13", "H -8.39 -9.87 11.13", "H -8.41 -12.18 12.20", "H -6.82 -11.41 12.43", "H -7.03 -12.67 11.18"]}, "run_times": ["rev-vdW-DF2 relaxation of a molecule in VASP, with the learned potential PET-MAD-S choosing the steps, 3 runs (2 to 9 atoms): 160 to 535 s each on 8 vCPUs (AMD EPYC, Intel Xeon).", "single points of a molecule in VASP, in rev-vdW-DF2, optB88-vdW, BEEF-vdW, 2 runs (2 to 9 atoms): 206 to 409 s each on 8 vCPUs (AMD EPYC).", "single points of a molecule in VASP, in r²SCAN+rVV10, 2 runs (2 to 9 atoms): 183 to 461 s each on 8 vCPUs (AMD EPYC).", "search over packings with the learned potential PET-MAD-S and D3, 2 runs (20 to 24 atoms): 98 to 144 s each on 16 vCPUs (Intel Xeon).", "rev-vdW-DF2 relaxation in VASP, with the learned potential PET-MAD-S choosing the steps, 17 runs (12 to 44 atoms): 659 to 2,593 s each on 16 vCPUs (AMD EPYC, Intel Xeon).", "single points in VASP, in rev-vdW-DF2, optB88-vdW, BEEF-vdW, 10 runs (12 to 44 atoms): 1,774 to 8,094 s each on 16 vCPUs (AMD EPYC).", "single points in VASP, in r²SCAN+rVV10, 6 runs (12 to 44 atoms): 1,909 to 5,079 s each on 32 vCPUs (AMD EPYC, Intel Xeon).", "single points in VASP, in rev-vdW-DF2, with spin, 3 runs (20 to 44 atoms): 698 to 1,787 s each on 16 vCPUs (AMD EPYC, Intel Xeon).", "search over packings with the learned potential PET-MAD-S and D3 (44 atoms): 259 s on 32 vCPUs (AMD EPYC)."]}